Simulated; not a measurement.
{"formula": "Zr6BSb2", "space_group": "P-62m", "property": "orbital make-up of the electronic states", "method": {"name": "r²SCAN, with Löwdin's projections of the states", "program": "our DFT code", "known_error": "In our tests on 61 crystals, our DFT code and VASP agreed within 0.05 eV on a centre and 1 point on a share nine times in ten, but another choice of orbitals often changes a share by 10 to 60% of itself, and typically moves a centre by 0.1 eV, or by 0.3 for an early metal's d and 0.7 for a metal's p."}, "notes": ["Our DFT code projects the states on free atoms' orbitals, made orthogonal by Löwdin's method, and our own script averages over energy, so counts and shares are approximate.", "A shell's centre is the mean energy of the middle 80% of its filled states, over all its element's atoms, and its marks are the means around their 10% and 90% points. Its count includes its share of the bonds, so a formally empty shell has one too.", "Energies are from the Fermi level, and states are counted down to −17 eV. A shell may have gaps between its marks, so its centre is a mean and needn't be a level. Weight in a distant band can pull a mark far out, and the centre too.", "Densities of states are of both spins, and are converged to about 5%, except beside narrow peaks and in dips. Those at the Fermi level are averaged over about 0.1 eV, so beside a steep edge they take in its tail.", "The rest of the states lies in shells that aren't named, such as most elements' outer s, or in no orbital, as between the atoms. Most metals' empty p shells aren't projected on, so their neighbours' counts and shares take in part of that weight.", "These states are calculated without spin–orbit coupling, which would split Sb 5p."], "values": {"filled_shells": {"Zr 4d": {"electrons_per_atom": 3.1, "centre_eV": -1.8, "lower_mark_eV": -5.0, "upper_mark_eV": -0.5}, "B 2p": {"electrons_per_atom": 2.6, "centre_eV": -2.3, "lower_mark_eV": -3.4, "upper_mark_eV": -1.1}, "Sb 5s": {"electrons_per_atom": 1.4, "centre_eV": -10.35, "lower_mark_eV": -11.0, "upper_mark_eV": -8.5}, "Sb 5p": {"electrons_per_atom": 3.6, "centre_eV": -3.73, "lower_mark_eV": -5.1, "upper_mark_eV": -1.8}}, "states_at_the_fermi_level_per_eV_per_atom": 0.31, "mean_states_per_eV_per_atom_in_ranges_from_the_fermi_level": {"−1.5 to 0 eV": 0.92, "−0.3 to 0 eV": 0.39, "0 to 0.3 eV": 0.3, "0 to 1.5 eV": 0.69}, "shares_at_the_fermi_level_percent": {"Zr 4d": 89, "Sb 5p": 5, "B 2p": 2, "the rest": 4}, "states_at_the_fermi_level_per_eV_per_atom_of_its_element": {"Zr 4d": 0.41, "B 2p": 0.044, "Sb 5s": 0.002, "Sb 5p": 0.067}}, "structure": {"cell": {"a": 7.557, "c": 3.755}, "sites": [["Zr", "3f", 0.3935, 0, 0], ["Zr", "3g", 0.7689, 0, 0.5], ["B", "1a", 0, 0, 0], ["Sb", "2d", "1/3", "2/3", 0.5]], "relaxed_in": "r²SCAN", "starting_structure": "a guess, made by putting other elements into another crystal's structure, and relaxing or resizing it with learned potentials"}, "ground_state": {"method": "r²SCAN", "program": "our DFT code", "energy_above_hull_meV_per_atom": 0, "magnetic_order": "none"}, "notes_on_the_results": {"notes": ["Within 1.5 eV of the Fermi level the density of states, per eV and atom and averaged over about 0.1 eV, is highest (1.73) at −0.90 eV. It stays above half of that from −1.23 to −0.63 eV. Within 1.5 eV of the Fermi level it is lowest (0.29) at +0.05 eV."]}, "run_times": {"this_property": ["Our DFT code, r²SCAN single point with density of states (9 atoms, 360 k-points, 1,800-point k-mesh for the density of states): 21 s on 16 vCPUs (AMD EPYC)."]}}